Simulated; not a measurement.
{"formula": "La2LuRhO6", "space_group": "P2_1/c", "property": "orbital make-up of the electronic states", "method": {"name": "r²SCAN, with Löwdin's projections of the states", "program": "our DFT code", "known_error": "In our tests on 61 crystals, our DFT code and VASP agreed within 0.05 eV on a centre and 1 point on a share nine times in ten, but another choice of orbitals often changes a share by 10 to 60% of itself, and typically moves a centre by 0.1 eV, or by 0.3 for an early metal's d and 0.7 for a metal's p."}, "notes": ["Our DFT code projects the states on free atoms' orbitals, made orthogonal by Löwdin's method, and our own script averages over energy, so counts and shares are approximate.", "A shell's centre is the mean energy of the middle 80% of its filled states, over all its element's atoms, and its marks are the means around their 10% and 90% points. Its count includes its share of the bonds, so a formally empty shell has one too.", "What a shell has below the lowest energy that is counted, as in the 2s bands of N, O and F, is left out, so its count can be short.", "Energies are from the valence-band top, and states are counted down to −12 eV. A shell may have gaps between its marks, so its centre is a mean and needn't be a level. Weight in a distant band can pull a mark far out, and the centre too.", "The shares of the highest filled and the lowest empty state are means over any states that are degenerate with them. Those within 0.3 eV can differ, since a flatter band nearby can outweigh that state.", "The rest of the states lies in shells that aren't named, such as most elements' outer s, or in no orbital, as between the atoms. Most metals' empty p shells aren't projected on, so their neighbours' counts and shares take in part of that weight.", "The d shells of La and Lu are wide enough to take in part of the neighbours' states, so their weight in the filled states can be too high.", "The f shell of La is empty in the free atom, so its count is mixed in from other states, and its weight in the filled states depends much on the projection.", "r²SCAN puts the empty f levels of La too low, so their share of the lowest empty states can be too high.", "r²SCAN puts Lu's filled 4f levels too high, so their centre is too shallow.", "These states are calculated without spin–orbit coupling, which would split Lu 4f.", "The remaining notes are on the crystal's structure and ground state.", "In our tests on compounds of Rh, Ir, Pd, Pt or Au with oxygen or a halogen, the gap in r²SCAN was typically 30 to 50% narrower than HSE06's, which may itself be too wide."], "structure": {"cell": {"a": 5.683, "b": 5.847, "c": 9.839, "beta": 124.5}, "sites": [["La", "4e", 0.2653, 0.0516, 0.751], ["Lu", "2a", 0, 0, 0], ["Rh", "2d", 0.5, 0, 0.5], ["O", "4e", 0.1564, 0.0334, 0.2579], ["O", "4e", 0.2615, 0.6983, 0.0531], ["O", "4e", 0.3597, 0.2088, 0.0529]], "relaxed_in": "r²SCAN", "starting_structure": "a guess, made by putting other elements into another crystal's structure, and relaxing or resizing it with learned potentials"}, "values": {"filled_shells": {"La 5d": {"electrons_per_atom": 1.1, "centre_eV": -3.87, "lower_mark_eV": -5.3, "upper_mark_eV": -1.8}, "La 4f": {"electrons_per_atom": 0.2, "centre_eV": -2.82, "lower_mark_eV": -4.7, "upper_mark_eV": -0.7}, "Lu 5d": {"electrons_per_atom": 1.2, "centre_eV": -3.96, "lower_mark_eV": -5.4, "upper_mark_eV": -1.8}, "Lu 4f": {"electrons_per_atom": 14.0, "centre_eV": -2.8, "lower_mark_eV": -3.4, "upper_mark_eV": -2.2}, "Rh 4d": {"electrons_per_atom": 7.3, "centre_eV": -2.23, "lower_mark_eV": -5.3, "upper_mark_eV": -0.2}, "O 2p": {"electrons_per_atom": 4.8, "centre_eV": -3.48, "lower_mark_eV": -5.2, "upper_mark_eV": -1.6}}, "shares_within_0.3_eV_of_the_valence_band_top_percent": {"Rh 4d": 62, "O 2p": 32, "La 5d": 2, "La 4f": 1, "Lu 4f": 1, "Lu 5d": 1, "the rest": 2}, "shares_within_0.3_eV_of_the_conduction_band_bottom_percent": {"Rh 4d": 54, "O 2p": 21, "Lu 5d": 8, "La 5d": 4, "La 4f": 4, "the rest": 9}, "shares_of_the_highest_filled_state_percent": {"Rh 4d": 58, "O 2p": 35, "La 5d": 2, "Lu 4f": 2, "La 4f": 1, "the rest": 2}, "shares_of_the_lowest_empty_state_percent": {"Rh 4d": 53, "O 2p": 17, "Lu 5d": 13, "La 5d": 5, "La 4f": 4, "the rest": 8}}, "ground_state": {"method": "r²SCAN", "program": "our DFT code", "energy_above_hull_meV_per_atom": 12, "magnetic_order": "none"}, "run_times": {"this_property": ["Our DFT code, r²SCAN single point with density of states (20 atoms, 75 k-points, 700-point k-mesh for the density of states): 72 s on 16 vCPUs (Intel Xeon)."]}}